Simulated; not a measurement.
{"film": "amorphous Ga–Zn oxide (Ga:Zn = 1:5)", "defect": "one F in place of an O", "series": "F atoms in place of O in amorphous Ga–Zn oxide (Ga:Zn = 1:5), from site to site", "method": "Plane-wave PAW DFT in our DFT code, at the one k-point (¼, ¼, ¼) and at the film's own fixed lattice. r²SCAN found the structures, with the middle of a smooth cutoff at 330 eV in the searches and then at 540 eV. HSE06, DD-PBE0 and HISS are single points at those structures, at 510 eV. DD-PBE0 has 1/ε∞ = 0.288 of exact exchange, by the film's calculated ε∞, and HISS is a double range-separated hybrid. An even number of electrons was relaxed without spin, and then tested for a lower magnetic state in r²SCAN, but not in the hybrids. \"HSE06, relaxed\" is no single point, but has each structure converged again in HSE06. At each charge DFT relaxed starting structures about the site. Where a first round of those gave a form of the wanted sort, with an even number of electrons, a learned potential proposed more. The lowest form of that sort was taken, which needn't be the lowest in the cell. Where hops were searched, it then settled, step by step, into any lower minimum that it reaches with its charge kept, either over less than 0.2 eV or, if that minimum is no hop away, by a way no higher than its lowest hop. The film wasn't annealed about it. At +1 it's the ion F⁻ at the chosen O's site, or within 2.5 Å of it. At −1, r²SCAN searched for a form that traps two further electrons on metals, of which one lies within 4.2 Å of that site or of the ion. Where there is none, or the level (+1/−1) lies over the conduction edge, it's a shallow donor as far as this search shows, and any such trap is at most metastable. Its starts had the ion at or beside its site, so that form and level are for an ion that has had no time to diffuse away. Parting into a neutral vacancy and a distant ion is often lower, and is estimated apart, where both were calculated. That adds the vacancy's formation energy to that of the added ion that is its cell's lowest in r²SCAN, with no interaction or barrier. Charge 0 wasn't searched, since all three traps of one electron that we tested gave it to the band in a larger cell. A hop moves the defect by over 1.5 Å, or changes which anions are bonded to each other. It keeps its charge all the way, and in r²SCAN has a barrier back of at least 0.15 eV. Ways on which the charge leaves for a band weren't aimed at, and don't count. A move of under 2.5 Å counts only if the ion both loses a metal and gains one. Changing places with an O was hardly searched. A hop may only cross the void that it's in, and leaving that can take several times as much, so the lowest doesn't show how mobile it is. Its hops were aimed at places between the film's atoms. Most leave its own site vacant, though an O may move in. Those by way of a second vacancy, which may be far lower, weren't searched. A hop's barrier is r²SCAN's highest saddle over the start, with no zero-point energy or correction for images. Where it has several, those within 0.1 eV of that one were tested too, and some lower ones, as where its prefactor is large. Its rate adds the waiting time over any of them that lengthens the wait by a quarter or more in some method. An untested one may still be the slowest. A rate is along that one way, and counts no time in any minimum but the start. A hop's end may fall further. A single hop may be undone, so these aren't the activation energies of diffusion. Climbing-image nudged elastic bands (NEBs) ran towards the likeliest neighbouring minima. A saddle was sought at each hump, and any that converged was relaxed down both sides, until saddles, or NEBs with no hump, joined the two ends, or a few rounds had run. The lowest hops found are given, with each sort of end in turn. Rates are from harmonic transition-state theory with quantum modes and no thermal expansion, times Skodje and Truhlar's tunnelling factor for a parabolic barrier. A prefactor is one saddle's rate divided by exp(−barrier/kT), so it includes the zero-point energy, which the barrier leaves out. Every method's rate has r²SCAN's prefactor, in which any other mode within 15 cm⁻¹ of zero counts as 15. The modes are the whole cell's, at the lower cutoff. Structures and charges are r²SCAN's. A way that was still unjoined after a few rounds of NEBs was dropped, unless those put it under every joined hop, in which case more were run. In, Ga and Zn count as bonded to O, F or N within 2.65, 2.35 and 2.5 Å, and to Cl within 0.35 more. Two anions are bonded within 2.1 Å, or 2.3 with Cl. A metal's count of O leaves out an added O₂. Its bond to O is broken or made if it passes that length by 0.15 Å on both sides.", "film's_making": "The film is modelled by 7 cubic, periodic and stoichiometric cells of 150 atoms, with no surface and no hydrogen of their own. A learned potential cooled each from a melt, at 30 K/ps from 1,900 to 700 K, at no pressure. Most compositions were cooled more slowly, but those like this one then tend to crystallise. 1 more of this film's cells was dropped for beginning to crystallise. r²SCAN relaxed the cells to zero pressure, though a cube keeps a shear stress of about 1 GPa, and aged them: it put a vacancy (neutral, and +2) or a proton at each O, or a hydride beside each metal atom, relaxed, undid that and relaxed again, and kept any form that was over 0.04 eV lower with no O–O or metal–metal bond. A wider search can still find lower ones. A sputtered or ALD film isn't made so, and its structure may differ.", "known_errors": "At 14 sites of seven such defects in two compositions, r²SCAN's search was repeated with about twice the starts and paths. Two, of F and Cl in an O's place, found lower starts and hadn't ended. Of the others' 14 lowest barriers, eight stayed within 0.05 eV, and six fell, by 3 to 23%, so a lower hop is often missed. Converged again in cells four times as large, in r²SCAN at the lower cutoff, 13 barriers moved by 0.06 eV (root mean square; 4% of their mean), and one of them by about 20%. Another, which moves 26 atoms, didn't converge there. At the same structures, 94 r²SCAN barriers, none of them O₂'s, differed in VASP by 0.05 eV (root mean square; 4% of their mean), and the oxide ion's by 9%. Against the RPA at the same structures, 131 barriers of F, Cl, N₂ and the oxide ion differed by 8% in r²SCAN, 4% in HSE06, 5% in DD-PBE0 and 14% in HISS (root mean squares, over their mean of 1.3 eV). These defects' prefactors weren't tested, and nor was the harmonic approximation.", "lab_check": "We know of no measured barrier or rate that is surely this defect's, so these values are unchecked.", "cell": {"atoms": "Ga12 Zn60 O78", "side_Å": 12.29, "film's_density_g/cm³": 5.27}, "site": "cell 7, site 131 (GaZn3), an O that was chosen at random, apart from its cell's others", "charges": [{"charge": "+1", "start": {"it_is": "a fluoride ion", "its_anions": [{"atom": "F", "its_metals_(and_how_many_O_each_has)": "Ga at 1.83 Å (3 O), Zn at 2.01 Å (3 O)", "Bader_charge_e": -0.77}]}, "search": "18 relaxations at neighbouring places, 14 NEBs and 13 saddles, some of which may be the same", "hops": [{"hop": "F changes places with an O", "its_move_Å": 3.09, "its_metals": {"kept": "Ga", "lost": "Zn", "gained": "Zn"}, "from_its_site_at_the_start_and_the_end_Å": [0.7, 2.8], "an_O_ends_within_1_Å_of_where_it_was": true, "saddles_on_the_way": 3, "film's_change": {"furthest_move": "F by 3.09 Å", "move_over_0.5_Å": "1 F, 5 O, 1 Ga and 4 Zn", "bonds_broken": "1 Ga–O and 3 Zn–O", "bonds_made": "1 Ga–O and 5 Zn–O"}, "saddle": {"its_unstable_mode_moves_most": "Ga", "its_anions": [{"atom": "F", "its_metals_(and_how_many_O_each_has)": "Ga at 1.84 Å (3 O), Zn at 2.25 Å (4 O)", "Bader_charge_e": -0.79}], "moving_O's_metals": "Ga at 1.75 Å (3 O), Zn at 1.91 Å (4 O), Zn at 1.99 Å (4 O)", "atoms_within_3.5_Å_of_the_moving_O_xyz": "O 0.00 0.00 0.00; Ga 1.09 -0.34 1.33; Zn -1.82 0.53 0.24; Zn 0.63 -0.19 -1.88; O 2.46 -0.23 -1.05; O -2.61 -1.25 0.10; O -0.79 -1.32 -2.58; O -2.41 1.11 -1.56; O 1.35 0.78 2.69; O -2.08 1.94 1.57; O 2.29 -1.64 1.63; Zn 2.63 -2.03 -0.27; Zn -0.57 1.72 2.88", "imaginary_wavenumber_cm⁻¹": 72}, "end": {"it_is": "a fluoride ion", "its_anions": [{"atom": "F", "its_metals_(and_how_many_O_each_has)": "Ga at 1.84 Å (3 O), Zn at 2.11 Å (4 O)", "Bader_charge_e": -0.79}]}, "end_over_the_start_eV": {"r²SCAN": 0.0, "HSE06": 0.07, "DD-PBE0": 0.1, "HISS": 0.21, "HSE06, relaxed": 0.08}, "barrier_eV": {"r²SCAN": 0.98, "HSE06": 1.06, "DD-PBE0": 1.07, "HISS": 1.14, "HSE06, relaxed": 1.06}, "barrier's_range_across_methods": {"eV": 0.15, "percent_of_their_mean": 14}, "zero-point_change_eV": -0.02, "other_saddles_that_slow_it": [{"over_r²SCAN's_highest_eV": {"r²SCAN": -0.1, "HSE06": -0.06, "DD-PBE0": -0.03, "HISS": 0.08}, "imaginary_wavenumber_cm⁻¹": 88, "zero-point_change_eV": -0.07, "prefactor_THz": {"100 °C": 260.0, "250 °C": 200.0, "400 °C": 180.0}}], "rates": {"100 °C": {"prefactor_THz": 41.0, "log10_of_the_rate_per_second": {"r²SCAN": 0.3, "HSE06": -0.7, "DD-PBE0": -0.9, "HISS": -2.2, "HSE06, relaxed": -0.7}, "range_in_decades": 2.6}, "250 °C": {"prefactor_THz": 41.0, "log10_of_the_rate_per_second": {"r²SCAN": 4.1, "HSE06": 3.4, "DD-PBE0": 3.2, "HISS": 2.3, "HSE06, relaxed": 3.4}, "range_in_decades": 1.8}, "400 °C": {"prefactor_THz": 41.0, "log10_of_the_rate_per_second": {"r²SCAN": 6.2, "HSE06": 5.7, "DD-PBE0": 5.5, "HISS": 4.8, "HSE06, relaxed": 5.6}, "range_in_decades": 1.4}}, "notes": ["Its rates count the other saddle given too, while the barrier and the prefactor beside them are those of r²SCAN's highest alone. A height over it is from single points at both saddles, as the search left them, with spin tested only at a narrow gap. Relaxed HSE06 takes HSE06's."]}], "barriers_of_the_other_hops_that_were_found,_in_r²SCAN_at_the_lower_cutoff_eV": [1.18, 1.6, 1.75, 2.28], "notes": ["r²SCAN's search also met a minimum 0.47 eV under the start, with the defect 3.6 Å away and 4 of the atoms moved by over 0.5 Å."]}], "note_on_the_runs": "A run of rough relaxations has up to four, with the time of all and the steps of the longest.", "run_times": ["rough r²SCAN relaxations of a search, in our DFT code, 5 runs (150 atoms): 223 to 709 s each on 4 vCPUs (AMD EPYC, Intel Xeon).", "rough r²SCAN bands, with their saddles and descents, in our DFT code, 14 runs (150 atoms): 290 to 2,696 s each on 4 vCPUs (AMD EPYC, AMD EPYC 9755, Intel Xeon).", "r²SCAN saddle search and single point, in our DFT code (150 atoms): 259 s on 8 vCPUs (AMD EPYC 9755).", "single points in HSE06, DD-PBE0, HISS, with the search for lower states, in our DFT code (150 atoms): 40 s on one H100.", "HSE06 saddle search and single point, in our DFT code (150 atoms): 24 s on one H100.", "r²SCAN relaxation and single point, in our DFT code (150 atoms): 170 s on 8 vCPUs (AMD EPYC 9755).", "single points in HSE06, DD-PBE0, HISS, with the search for lower states, in our DFT code (150 atoms): 838 s on 16 vCPUs (Intel Xeon).", "HSE06 relaxation and single point, in our DFT code (150 atoms): 515 s on 16 vCPUs (Intel Xeon).", "the whole cell's rough r²SCAN force constants, by finite differences, in our DFT code, 2 runs (150 atoms): 10,099 to 13,709 s each on 4 vCPUs (AMD EPYC, Intel Xeon).", "the whole cell's rough r²SCAN force constants, by finite differences, in our DFT code (150 atoms): 153 s on one H100.", "single points in r²SCAN, HSE06, DD-PBE0, HISS, with the search for lower states, in our DFT code, 2 runs (150 atoms): 37 to 39 s each on one H100."]}